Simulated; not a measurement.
{"formula": "CsTcF6", "space_group": "R-3m", "property": "magnetic ground state among collinear orders", "method": {"name": "r²SCAN", "program": "dft", "known_error": "On insulators without a U in our tests, it told rightly whether a magnet has a net moment or is an antiferromagnet in 124 of 135, missed measured ordered moments by 0.4 μB on average, and gave an order to 9 of 22 that really have none. Its competing phases and elements may have used any of our builds. Put on one zero, their energies agreed within 0.13 meV per atom in nine of ten, but about one magnetic run in fifty ended in another state."}, "notes": ["The moments are spins alone, and a site's is that within a sphere whose radius is about 0.4 of its atom's shortest bond. That holds only a third to three quarters of a 4d or 5d ion's spin."], "caution": "Some of these results are doubtful; see the notes after them.", "structure": {"cell": {"a": 8.014, "c": 7.992}, "sites": [["Cs", "3a", 0, 0, 0], ["Tc", "3b", 0, 0, 0.5], ["F", "18h", 0.11, 0.89, 0.6366]], "relaxed_in": "r²SCAN", "starting_structure": "a guess, made by putting other elements into another crystal's structure, and relaxing or resizing it with learned potentials"}, "values": {"magnetic_order": "ferromagnetic", "kind_of_order_is_decided_in_this_method": false, "net_moment_μB_per_formula_unit": 2.0, "magnetisation_T": 0.16, "site_moments_μB": {"Tc": 1.09, "F": 0.06}, "list_of_orders_from_another_structure_or_filling": [{"order": "spins opposed in 1/3 of the Tc–Tc pairs at 5.34 Å", "energy_meV_per_magnetic_atom": -0.1}, {"order": "parallel spins", "energy_meV_per_magnetic_atom": 0}, {"order": "spins opposed in all of the Tc–Tc pairs at 5.34 Å", "energy_meV_per_magnetic_atom": 0.4}, {"order": "spins opposed in 2/3 of the Tc–Tc pairs at 5.34 Å", "energy_meV_per_magnetic_atom": 0.5}]}, "ground_state": {"method": "r²SCAN", "program": "dft", "energy_above_hull_meV_per_atom": 0}, "notes_on_the_results": {"notes": ["By their coarse meshes of k-points, the list's energies can be several meV off.", "The runs in the list of orders had another structure, spin state or filling of the orbitals than the ground state, so their energies don't measure the coupling of its spins.", "The lowest orders that were compared lie within 1 meV per magnetic atom of each other, so in this method the crystal would order only below about 10 K, if at all, unless other pairs of spins couple more strongly.", "The magnetic order is undecided, since the lowest states are too close to rank with confidence. One of them has opposed spins and no net moment, and the values are for another.", "No state is clearly lower than this one, of those found from 13 collinear starts. The list's distances and energies, per Tc, are from rougher runs with fewer k-points, on one structure close to the final one. With the two compared states relaxed and with the full k-points, the best other state lies 0.1 meV per Tc lower. That is so slight that parallel spins are shown by convention. In the rougher runs, an opposed order at +0.4 meV per Tc has a gap in r²SCAN that is 0.16 eV wider than parallel spins'.", "Parallel spins gain 78 meV per Tc on leaving the crystal's symmetry, under which the electrons share a degenerate level's orbitals equally. That comes from filling some of those orbitals rather than others, together with the distortion, and mostly from the filling if the atoms hardly move.", "A distortion to a lower symmetry shifts atoms by up to 0.03 Å, which is averaged out in the structure that is given.", "Without a U, the gap in r²SCAN of a compound with moments on an open d shell can be several times too narrow."]}}